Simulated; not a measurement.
{"material": "C2/m MnPS₃(001) on F-43m ZnTe(110)", "family": "junctions of semiconductors and insulators", "design": {"substrate": "ZnTe", "film": "MnPS3", "fit": 1}, "method": "One abrupt interface between two stoichiometric slabs in vacuum, at 0 K, with the film strained to the substrate. Indices are on the axes of each space group's standard setting. Each crystal was relaxed beforehand in r²SCAN+rVV10 in VASP. The learned potential PET-MAD ranked its faces and endings, and with D3 chose the arrangement, and but for magnetic metals and some other magnets set the film's thinning and inner displacements and each slab's far face, which DFT holds as they are. r²SCAN+rVV10 in our DFT code (PAW, 480 eV, dipole correction) relaxed up to 6 Å on each side of the interface, and the same atoms of each slab alone, for up to three pairs of endings. The values are those of the pair with the highest work of separation less the cost of its two cuts, which is the potential's less what the bare slabs gain in DFT. Band edges are those of the unstrained bulk crystals in HSE06, plus any spin–orbit shift from r²SCAN in VASP, lined up by the atoms' potentials in each slab's middle, and followed to the interface along any field there.", "check_against_measurements": {"summary": "The valence offsets were compared with published measurements on 103 pairs, whatever face was measured, and the conduction offsets on 40, many of them derived from measured gaps. They were 0.91 and 0.93 eV off (root mean square). Half of the valence offsets were within 0.38 eV, but 19 missed by over 1 eV, and the worst by 3.9 eV. Sorted afterwards, those with a face that is said to be made neutral by a partly filled plane, or with a warning of a field, did no better than predicting no change, and those with a gap of over 6 eV were about 1.2 eV off. The work and the dipole are unchecked. About a fifth of the library was added after this comparison: most of its magnets, ordered alloys and semimetals, every crystal of over 24 atoms, and those with Pr, Nd or a noble gas.", "properties": {"valence offset": {"bar": "missed, with a mean error in a change of 0.92 eV, against a bar of 0.35 and 1.76 for predicting no change", "least_change_taken_as_resolved": "0.95 eV"}, "conduction offset": {"bar": "missed, with a mean error in a change of 0.70 eV, against a bar of 0.35 and 1.42 for predicting no change", "least_change_taken_as_resolved": "0.95 eV"}}}, "known_limit": "Our DFT code often warns that a k-mesh, which is shifted off Γ, lacks the crystal's symmetry. For 107 bulk crystals with that warning, the HSE06 gaps were within 0.1 eV of VASP's. Its effect on the slabs is untested.", "warnings": ["HSE06 can miss a magnet's gap by over 1 eV. It makes those of iron(III)'s and chromium(III)'s oxides too wide, and those of manganese(II)'s compounds too narrow.", "Nothing tests how far the two crystals would react in time, or whether this interface could be grown. Other faces, endings or oxygen contents can give very different values."], "substrate": {"formula": "ZnTe", "space_group": "F-43m", "lattice_lengths_A": [6.085, 6.085, 6.085], "face": "(110)", "cells_in_the_ending": 1, "outer_planes_before_relaxing": "ZnTe, ZnTe at 2.2 Å", "on_the_relaxed_bare_face": "each element's outermost atom lies at a depth of 0.0 Å for Te and 0.7 Å for Zn", "hse06_gap_eV": 2.03, "r2scan_rvv10_gap_without_spin_orbit_coupling_eV": 1.83, "spin_orbit_coupling_included": true, "bare_ionisation_energy_eV": 5.37, "bare_electron_affinity_eV": 3.34}, "film": {"formula": "MnPS3", "space_group": "C2/m", "lattice_lengths_A": [6.027, 10.438, 6.794], "face": "(001)", "cells_in_the_ending": 1, "outer_planes_before_relaxing": "S₃, P at 0.5 Å, Mn₂ at 1.6 Å, P at 2.7 Å", "on_the_relaxed_bare_face": "each element's outermost atom lies at a depth of 0.0 Å for S, 0.5 Å for P and 1.6 Å for Mn", "space_group_note": "The group is that without the spins. The cell was relaxed in a magnetic order of lower symmetry.", "note": "The lattice lengths are the unstrained crystal's, and the bare levels the strained film's.", "hse06_gap_eV": 2.99, "r2scan_rvv10_gap_without_spin_orbit_coupling_eV": 1.91, "spin_orbit_coupling_included": false, "bare_ionisation_energy_eV": 6.77, "bare_electron_affinity_eV": 3.78}, "fit": "4 cells of MnPS₃(001) on 5 of ZnTe(110), with [1-10] along [001], in 130.9 Å² and 210 atoms; the film is strained by +3.0% and +1.0% in the plane and −2.2% along its normal", "values": {"valence_offset_eV": -1.44, "conduction_offset_eV": -0.49, "work_of_separation_J_per_m2": 0.18, "shortest_distance_across_A": 3.68, "interface_dipole_eV": -0.04, "alignment": "staggered (type II), with the lower conduction edge in MnPS₃ and the higher valence edge in ZnTe"}, "standard_errors": {}, "definitions": {"valence_offset_eV": "The film's valence edge less the substrate's.", "conduction_offset_eV": "The film's conduction edge less the substrate's.", "work_of_separation_J_per_m2": "The energy to part the interface into two relaxed slabs, with the film still strained.", "shortest_distance_across_A": "The shortest distance between an atom of the substrate and one of the film.", "interface_dipole_eV": "How far joining raises the film's levels against the substrate's, from where a common vacuum level puts them."}, "search": ["the learned potential PET-MAD, with D3's dispersion, relaxed 32 placings, and has a work of separation of 0.19 J/m² for this one", "ZnTe ends, before relaxing and in one cell of its face, in ZnTe, ZnTe at 2.2 Å", "MnPS₃ ends, before relaxing and in one cell of its face, in S₃, P at 0.5 Å, Mn₂ at 1.6 Å, P at 2.7 Å", "the potential has no spin, and was given Mg in place of Mn", "in the search, magnetic MnPS₃ kept its bulk's structure throughout"], "other_endings": [], "bonding": "shortest distance across 3.68 Å (S–Te, the film's atom first); contacts within 1.17 times their covalent radii and 0.7 Å of both atoms' shortest: none", "magnetism": ["bulk MnPS₃ is antiferromagnetic, with 4.4 µB on Mn, which came lowest from 10 collinear starts in VASP's r²SCAN before it was relaxed, though another nearly ties with it; longer and non-collinear orders weren't tried, and the real crystal's may differ", "in our DFT code's spheres, which differ from VASP's, its magnetic atoms nearest the interface have 4.4 µB on Mn, against 4.4 µB on Mn at the bare face; inside the slab they have 4.3 µB on Mn", "MnPS₃'s cells are counted as magnetic ones, and its slab's moments needn't cancel", "with spins started as in the bulk, the joined cell has 0.0 µB, and its parts 0.0"], "moments_of_the_structures_atoms_bohr_magnetons": [0.0, -0.0, -0.0, -0.0, 0.0, -0.0, -0.0, -0.0, 0.0, -0.0, -0.0, -0.0, 0.0, -0.0, 0.0, -0.0, -0.0, -0.0, 0.0, -0.0, 0.0, -0.0, 0.0, 0.0, 0.0, 0.0, 0.0, 0.0, 0.0, -0.0, -0.0, 0.0, -0.0, -0.0, 0.0, 0.0, 0.0, -0.0, 0.0, -0.0, 0.0, -0.0, -0.0, 0.0, 0.0, -0.0, -0.0, 0.0, -0.0, -0.0, -0.0, -0.0, -0.0, -0.0, 0.0, -0.0, 0.0, -0.0, 0.0, -0.0, 0.0, -0.0, -0.0, -0.0, 0.0, -0.0, -0.0, 0.0, 0.0, -0.0, 0.0, 0.0, 0.0, -0.0, 0.0, -0.0, 0.0, 0.0, 0.0, -0.0, 0.0, 0.0, 0.0, -0.0, 0.0, 0.0, 0.0, 0.0, -0.0, 0.0, -0.0, 0.0, -0.0, 0.0, 4.34, -4.34, -0.0, 0.0, 0.0, -0.0, -0.0, 0.0, -0.0, -0.0, 4.34, -4.34, 0.0, 0.0, 0.0, -0.0, -0.0, 0.0, -0.0, -0.0, 4.35, -4.35, -0.0, 0.0, -0.0, -0.0, -0.0, 0.0, -0.0, 0.0, 4.34, -4.34, -0.0, 0.0, 0.0, -0.0, -0.0, 0.0, -0.0, 0.0, 4.34, -4.34, 0.0, 0.0, 0.0, -0.0, -0.0, 0.0, -0.0, 0.0, 4.36, -4.36, -0.0, -0.0, -0.0, 0.0, -0.0, 0.0, -0.0, 0.0, 4.34, -4.34, -0.0, 0.0, 0.0, -0.0, -0.0, 0.0, -0.0, 0.0, 4.34, -4.34, 0.0, 0.0, 0.0, -0.0, -0.0, 0.0, 0.0, 0.0, 4.37, -4.36, 0.0, 0.0, 0.0, -0.0, -0.0, 0.0, -0.0, 0.0, 4.34, -4.34, -0.0, 0.0, 0.0, -0.0, -0.0, 0.0, -0.0, -0.0, 4.34, -4.34, 0.0, 0.0, 0.0, -0.0, -0.0, 0.0, -0.0, -0.0, 4.37, -4.37, -0.0, 0.0, -0.0, -0.0], "structure": {"cell_A": [[0.0, 6.085, 0.0], [-21.515, 0.0, 0.0], [0.0, 0.0, 50.4]], "symbols": "Zn Te Zn Te Zn Te Zn Te Zn Te Zn Te Zn Te Zn Te Zn Te Zn Te Zn Te Zn Te Zn Te Zn Te Zn Te Zn Te Zn Te Zn Te Zn Te Zn Te Zn Te Zn Te Zn Te Zn Te Zn Te Zn Te Zn Te Zn Te Zn Te Zn Te Zn Te Zn Te Zn Te Zn Te Zn Te Zn Te Zn Te Zn Te Zn Te Zn Te Zn Te Zn Te Zn Te Zn Te Zn Te S S S P Mn Mn P S S S S S S P Mn Mn P S S S S S S P Mn Mn P S S S S S S P Mn Mn P S S S S S S P Mn Mn P S S S S S S P Mn Mn P S S S S S S P Mn Mn P S S S S S S P Mn Mn P S S S S S S P Mn Mn P S S S S S S P Mn Mn P S S S S S S P Mn Mn P S S S S S S P Mn Mn P S S S", "substrate_atoms": 90, "positions_from_the_learned_potential_A": [[-17.22, 5.62, 7.53], [-15.06, 4.4, 6.8], [-15.06, 3.06, 9.07], [-17.21, 1.53, 9.17], [-17.21, 6.07, 11.32], [-15.06, 4.55, 11.27], [-15.06, 3.04, 13.44], [-17.21, 1.52, 13.44], [-17.21, 0.0, 15.59], [-15.06, 4.56, 15.59], [-15.06, 3.04, 17.74], [-17.21, 1.52, 17.74], [-17.21, 6.08, 19.88], [-15.06, 4.55, 19.9], [-15.06, 3.07, 22.12], [-17.21, 1.53, 22.02], [-17.22, 5.64, 23.69], [-15.06, 4.43, 24.35], [-12.91, 5.62, 7.53], [-10.76, 4.4, 6.8], [-10.76, 3.06, 9.07], [-12.91, 1.53, 9.17], [-12.91, 6.07, 11.32], [-10.76, 4.55, 11.27], [-10.76, 3.04, 13.44], [-12.91, 1.52, 13.44], [-12.91, 0.0, 15.59], [-10.76, 4.56, 15.59], [-10.76, 3.04, 17.74], [-12.91, 1.52, 17.74], [-12.91, 6.07, 19.88], [-10.75, 4.55, 19.9], [-10.75, 3.07, 22.12], [-12.91, 1.54, 22.01], [-12.91, 5.66, 23.68], [-10.76, 4.43, 24.35], [-8.61, 5.62, 7.53], [-6.46, 4.4, 6.8], [-6.46, 3.06, 9.07], [-8.61, 1.53, 9.17], [-8.61, 6.07, 11.32], [-6.45, 4.55, 11.27], [-6.45, 3.04, 13.44], [-8.61, 1.52, 13.44], [-8.61, 0.0, 15.59], [-6.45, 4.56, 15.59], [-6.45, 3.04, 17.74], [-8.61, 1.52, 17.74], [-8.6, 6.08, 19.88], [-6.45, 4.55, 19.9], [-6.46, 3.07, 22.12], [-8.61, 1.53, 22.02], [-8.6, 5.65, 23.69], [-6.45, 4.4, 24.37], [-4.31, 5.62, 7.53], [-2.15, 4.4, 6.8], [-2.15, 3.06, 9.07], [-4.31, 1.53, 9.17], [-4.3, 6.07, 11.32], [-2.15, 4.55, 11.27], [-2.15, 3.04, 13.44], [-4.3, 1.52, 13.44], [-4.3, 0.0, 15.59], [-2.15, 4.56, 15.59], [-2.15, 3.04, 17.74], [-4.3, 1.52, 17.74], [-4.3, 6.07, 19.88], [-2.15, 4.55, 19.9], [-2.15, 3.05, 22.11], [-4.31, 1.53, 22.02], [-4.3, 5.64, 23.68], [-2.15, 4.4, 24.34], [-0.01, 5.62, 7.53], [-19.37, 4.4, 6.8], [-19.37, 3.06, 9.07], [-0.0, 1.53, 9.17], [-21.51, 6.07, 11.32], [-19.36, 4.55, 11.27], [-19.36, 3.04, 13.44], [0.0, 1.52, 13.44], [0.0, 0.0, 15.59], [-19.36, 4.56, 15.59], [-19.36, 3.04, 17.74], [0.0, 1.52, 17.74], [-21.51, 6.07, 19.88], [-19.36, 4.55, 19.9], [-19.36, 3.07, 22.12], [-21.51, 1.53, 22.01], [-21.51, 5.64, 23.68], [-19.36, 4.4, 24.37], [-11.03, 0.75, 43.6], [-14.66, 0.67, 43.6], [-12.78, 3.71, 43.59], [-11.03, 2.72, 43.09], [-14.62, 2.72, 42.01], [-12.82, 5.77, 42.01], [-11.03, 2.73, 40.94], [-14.66, 4.78, 40.44], [-11.03, 4.7, 40.43], [-12.78, 1.74, 40.43], [-14.64, 2.79, 37.24], [-12.89, 5.75, 37.24], [-11.0, 2.71, 37.23], [-14.63, 4.76, 36.73], [-12.84, 1.72, 35.66], [-11.05, 4.77, 35.66], [-14.64, 4.77, 34.59], [-12.89, 3.78, 34.09], [-14.64, 0.66, 34.08], [-11.0, 0.73, 34.08], [-12.86, 1.78, 30.89], [-11.11, 4.75, 30.89], [-14.61, 4.75, 30.88], [-12.86, 3.76, 30.38], [-11.07, 0.72, 29.31], [-14.65, 0.72, 29.31], [-12.86, 3.76, 28.23], [-11.11, 2.77, 27.73], [-12.86, 5.74, 27.73], [-14.61, 2.77, 27.73], [-0.27, 0.75, 43.6], [-3.9, 0.67, 43.6], [-2.02, 3.71, 43.59], [-0.27, 2.72, 43.09], [-3.86, 2.72, 42.01], [-2.06, 5.77, 42.01], [-0.28, 2.73, 40.94], [-3.9, 4.78, 40.44], [-0.27, 4.7, 40.43], [-2.02, 1.74, 40.43], [-3.88, 2.79, 37.24], [-2.13, 5.75, 37.24], [-0.25, 2.71, 37.23], [-3.88, 4.76, 36.73], [-2.09, 1.72, 35.66], [-0.29, 4.77, 35.66], [-3.88, 4.77, 34.59], [-2.13, 3.78, 34.09], [-3.88, 0.66, 34.08], [-0.25, 0.73, 34.08], [-2.1, 1.78, 30.89], [-0.36, 4.75, 30.89], [-3.85, 4.75, 30.88], [-2.1, 3.76, 30.38], [-0.31, 0.72, 29.31], [-3.89, 0.72, 29.31], [-2.11, 3.76, 28.23], [-0.36, 2.77, 27.73], [-2.1, 5.74, 27.73], [-3.85, 2.77, 27.73], [-16.41, 3.79, 43.6], [-20.04, 3.71, 43.6], [-18.16, 0.67, 43.59], [-16.41, 5.77, 43.09], [-20.0, 5.76, 42.01], [-18.2, 2.73, 42.01], [-16.41, 5.77, 40.94], [-20.04, 1.74, 40.44], [-16.41, 1.66, 40.43], [-18.16, 4.78, 40.43], [-20.01, 5.83, 37.24], [-18.27, 2.71, 37.24], [-16.38, 5.75, 37.23], [-20.01, 1.72, 36.73], [-18.22, 4.76, 35.66], [-16.43, 1.73, 35.66], [-20.02, 1.72, 34.59], [-18.27, 0.73, 34.09], [-20.01, 3.7, 34.08], [-16.38, 3.78, 34.08], [-18.24, 4.83, 30.89], [-16.49, 1.71, 30.89], [-19.99, 1.71, 30.88], [-18.24, 0.72, 30.38], [-16.45, 3.76, 29.31], [-20.03, 3.77, 29.31], [-18.24, 0.72, 28.23], [-16.49, 5.82, 27.73], [-18.24, 2.7, 27.73], [-19.99, 5.82, 27.73], [-5.65, 3.79, 43.6], [-9.28, 3.71, 43.6], [-7.4, 0.67, 43.59], [-5.65, 5.77, 43.09], [-9.24, 5.76, 42.01], [-7.44, 2.73, 42.01], [-5.65, 5.77, 40.94], [-9.28, 1.74, 40.44], [-5.65, 1.66, 40.43], [-7.4, 4.78, 40.43], [-9.26, 5.83, 37.24], [-7.51, 2.71, 37.24], [-5.63, 5.75, 37.23], [-9.25, 1.72, 36.73], [-7.47, 4.76, 35.66], [-5.67, 1.73, 35.66], [-9.26, 1.72, 34.59], [-7.51, 0.73, 34.09], [-9.26, 3.7, 34.08], [-5.63, 3.78, 34.08], [-7.48, 4.83, 30.89], [-5.73, 1.71, 30.89], [-9.23, 1.71, 30.88], [-7.48, 0.72, 30.38], [-5.69, 3.76, 29.31], [-9.27, 3.77, 29.31], [-7.49, 0.72, 28.23], [-5.74, 5.82, 27.73], [-7.48, 2.7, 27.73], [-9.23, 5.82, 27.73]], "relaxed_positions_A": [[-17.22, 5.62, 7.53], [-15.06, 4.4, 6.8], [-15.06, 3.06, 9.07], [-17.21, 1.53, 9.17], [-17.21, 6.07, 11.32], [-15.06, 4.55, 11.27], [-15.06, 3.04, 13.44], [-17.21, 1.52, 13.44], [-17.21, 0.0, 15.59], [-15.06, 4.56, 15.59], [-15.06, 3.04, 17.74], [-17.21, 1.52, 17.74], [-17.21, 6.08, 19.87], [-15.06, 4.55, 19.91], [-15.06, 3.08, 22.12], [-17.21, 1.54, 22.02], [-17.22, 5.65, 23.67], [-15.06, 4.43, 24.36], [-12.91, 5.62, 7.53], [-10.76, 4.4, 6.8], [-10.76, 3.06, 9.07], [-12.91, 1.53, 9.17], [-12.91, 6.07, 11.32], [-10.76, 4.55, 11.27], [-10.76, 3.04, 13.44], [-12.91, 1.52, 13.44], [-12.91, 0.0, 15.59], [-10.76, 4.56, 15.59], [-10.76, 3.04, 17.74], [-12.91, 1.52, 17.74], [-12.91, 6.07, 19.87], [-10.75, 4.55, 19.91], [-10.76, 3.08, 22.12], [-12.91, 1.54, 22.01], [-12.91, 5.66, 23.66], [-10.75, 4.43, 24.36], [-8.61, 5.62, 7.53], [-6.46, 4.4, 6.8], [-6.46, 3.06, 9.07], [-8.61, 1.53, 9.17], [-8.61, 6.07, 11.32], [-6.45, 4.55, 11.27], [-6.45, 3.04, 13.44], [-8.61, 1.52, 13.44], [-8.61, 0.0, 15.59], [-6.45, 4.56, 15.59], [-6.45, 3.04, 17.74], [-8.61, 1.52, 17.74], [-8.6, 6.08, 19.87], [-6.46, 4.55, 19.91], [-6.46, 3.07, 22.12], [-8.61, 1.54, 22.02], [-8.6, 5.65, 23.67], [-6.45, 4.41, 24.36], [-4.31, 5.62, 7.53], [-2.15, 4.4, 6.8], [-2.15, 3.06, 9.07], [-4.31, 1.53, 9.17], [-4.3, 6.07, 11.32], [-2.15, 4.55, 11.27], [-2.15, 3.04, 13.44], [-4.3, 1.52, 13.44], [-4.3, 0.0, 15.59], [-2.15, 4.56, 15.59], [-2.15, 3.04, 17.74], [-4.3, 1.52, 17.74], [-4.3, 6.07, 19.87], [-2.15, 4.55, 19.9], [-2.15, 3.05, 22.1], [-4.31, 1.53, 22.01], [-4.3, 5.64, 23.66], [-2.15, 4.4, 24.33], [-0.01, 5.62, 7.53], [-19.37, 4.4, 6.8], [-19.37, 3.06, 9.07], [-0.0, 1.53, 9.17], [-21.51, 6.07, 11.32], [-19.36, 4.55, 11.27], [-19.36, 3.04, 13.44], [0.0, 1.52, 13.44], [0.0, 0.0, 15.59], [-19.36, 4.56, 15.59], [-19.36, 3.04, 17.74], [0.0, 1.52, 17.74], [-21.51, 6.07, 19.87], [-19.36, 4.55, 19.91], [-19.36, 3.07, 22.11], [-21.51, 1.53, 22.01], [-21.51, 5.64, 23.66], [-19.36, 4.4, 24.36], [-11.02, 0.77, 43.66], [-14.66, 0.69, 43.66], [-12.77, 3.74, 43.66], [-11.02, 2.75, 43.16], [-14.61, 2.74, 42.08], [-12.82, 5.79, 42.08], [-11.03, 2.75, 41.01], [-14.66, 4.8, 40.51], [-11.03, 4.73, 40.5], [-12.77, 1.76, 40.5], [-14.63, 2.81, 37.31], [-12.88, 5.78, 37.31], [-11.0, 2.73, 37.3], [-14.63, 4.79, 36.8], [-12.84, 1.74, 35.73], [-11.04, 4.79, 35.73], [-14.63, 4.79, 34.66], [-12.88, 3.8, 34.16], [-14.63, 0.68, 34.15], [-11.0, 0.76, 34.15], [-12.86, 1.79, 30.92], [-11.14, 4.74, 30.91], [-14.58, 4.74, 30.89], [-12.86, 3.76, 30.41], [-11.07, 0.71, 29.32], [-14.66, 0.72, 29.32], [-12.86, 3.74, 28.22], [-11.15, 2.75, 27.74], [-12.86, 5.71, 27.7], [-14.58, 2.75, 27.73], [-0.27, 0.77, 43.66], [-3.9, 0.69, 43.66], [-2.02, 3.74, 43.66], [-0.27, 2.75, 43.16], [-3.86, 2.74, 42.08], [-2.06, 5.79, 42.08], [-0.27, 2.75, 41.01], [-3.9, 4.8, 40.51], [-0.27, 4.73, 40.5], [-2.02, 1.76, 40.5], [-3.87, 2.81, 37.31], [-2.12, 5.78, 37.31], [-0.24, 2.73, 37.3], [-3.87, 4.79, 36.8], [-2.08, 1.74, 35.73], [-0.28, 4.79, 35.73], [-3.88, 4.79, 34.66], [-2.13, 3.8, 34.16], [-3.87, 0.68, 34.15], [-0.24, 0.76, 34.15], [-2.1, 1.8, 30.92], [-0.38, 4.74, 30.91], [-3.83, 4.74, 30.9], [-2.1, 3.76, 30.4], [-0.31, 0.73, 29.33], [-3.9, 0.74, 29.33], [-2.11, 3.77, 28.21], [-0.39, 2.79, 27.71], [-2.11, 5.76, 27.75], [-3.83, 2.79, 27.71], [-16.4, 3.81, 43.66], [-20.03, 3.74, 43.66], [-18.15, 0.69, 43.66], [-16.4, 5.79, 43.16], [-19.99, 5.79, 42.08], [-18.19, 2.75, 42.08], [-16.41, 5.79, 41.01], [-20.04, 1.76, 40.51], [-16.4, 1.68, 40.5], [-18.15, 4.8, 40.5], [-20.01, 5.85, 37.31], [-18.26, 2.73, 37.31], [-16.38, 5.78, 37.3], [-20.01, 1.74, 36.8], [-18.22, 4.78, 35.73], [-16.42, 1.75, 35.73], [-20.01, 1.75, 34.66], [-18.26, 0.76, 34.16], [-20.01, 3.72, 34.15], [-16.38, 3.8, 34.15], [-18.24, 4.83, 30.91], [-16.52, 1.7, 30.91], [-19.95, 1.71, 30.91], [-18.24, 0.72, 30.41], [-16.45, 3.76, 29.3], [-20.04, 3.77, 29.31], [-18.24, 0.73, 28.23], [-16.54, 5.83, 27.7], [-18.23, 2.69, 27.71], [-19.97, 5.85, 27.74], [-5.65, 3.81, 43.66], [-9.28, 3.74, 43.66], [-7.39, 0.69, 43.66], [-5.64, 5.79, 43.16], [-9.23, 5.79, 42.08], [-7.44, 2.75, 42.08], [-5.65, 5.79, 41.01], [-9.28, 1.76, 40.51], [-5.65, 1.68, 40.5], [-7.39, 4.8, 40.5], [-9.25, 5.85, 37.31], [-7.5, 2.73, 37.31], [-5.62, 5.78, 37.3], [-9.25, 1.74, 36.8], [-7.46, 4.78, 35.73], [-5.66, 1.75, 35.73], [-9.25, 1.75, 34.66], [-7.5, 0.76, 34.16], [-9.25, 3.72, 34.15], [-5.62, 3.8, 34.15], [-7.49, 4.83, 30.91], [-5.77, 1.71, 30.92], [-9.21, 1.69, 30.9], [-7.48, 0.72, 30.41], [-5.69, 3.76, 29.31], [-9.28, 3.76, 29.31], [-7.47, 0.73, 28.22], [-5.74, 5.84, 27.74], [-7.49, 2.69, 27.7], [-9.18, 5.82, 27.7]], "largest_force_eV_per_A": 0.037}, "run_times": ["structure search with the learned potential PET-MAD and D3 (210 atoms): 300 s on 16 vCPUs (AMD EPYC).", "r²SCAN+rVV10 potentials and edges of a bulk crystal in our DFT code, 2 runs (2 to 10 atoms): 4 to 22 s each on 16 vCPUs (AMD EPYC).", "HSE06 band edges of a bulk crystal in our DFT code, 2 runs (2 to 10 atoms): 26 to 52 s each on 16 vCPUs (AMD EPYC, Intel Xeon).", "r²SCAN+rVV10 relaxation of a slab in our DFT code (210 atoms): 2,186 s on 60 vCPUs (Intel Xeon).", "r²SCAN+rVV10 single point of a slab in our DFT code (210 atoms): 371 s on 60 vCPUs (AMD EPYC).", "r²SCAN+rVV10 relaxation of a slab in our DFT code, 2 runs (90 to 120 atoms): 93 to 331 s each on 16 vCPUs (AMD EPYC).", "r²SCAN+rVV10 single point of a slab in our DFT code, 2 runs (90 to 120 atoms): 101 to 142 s each on 16 vCPUs (AMD EPYC)."]}